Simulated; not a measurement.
{"formula": "YAg3Al2", "space_group": "Cmmm", "property": "Bader charges", "method": {"name": "r²SCAN, with Bader's analysis of the density", "program": "our DFT code", "known_error": "In our tests on over 100 crystals, our DFT code's and VASP's mean charges of an element differed by 0.01 e in the median, and by about 0.3 e at most, in perchlorates, where our DFT code's match a calculation with all the electrons."}, "notes": ["Sites are numbered by element in the order of the structure's list, and are given only where an element's atoms differ by 0.05 e or more.", "A Bader charge is not an oxidation state: in a salt it's usually smaller, and in an alloy it also counts how the atoms share the space.", "Our own script averages the atoms' charges, and gives any maximum of the density on a bond between two like atoms of a non-metal or metalloid to those atoms.", "Electrons between the atoms, as in an electride, count as an atom's unless the density has a maximum there."], "structure": {"cell": {"a": 5.367, "b": 9.5, "c": 4.464}, "sites": [["Y", "2a", 0, 0, 0], ["Ag", "2c", 0.5, 0, 0.5], ["Ag", "4i", 0, 0.3235, 0], ["Al", "4f", 0.25, 0.25, 0.5]], "relaxed_in": "r²SCAN", "starting_structure": "a guess, made by putting other elements into another crystal's structure, and relaxing or resizing it with learned potentials"}, "values": {"mean_charges_e": {"Y": 1.73, "Ag": -1.07, "Al": 0.73}, "charges_of_unlike_sites_e": {"Ag1": -0.97, "Ag2": -1.12}, "mean_basin_volumes_Å3": {"Y": 17.0, "Ag": 22.7, "Al": 14.4}}, "ground_state": {"method": "r²SCAN", "program": "our DFT code", "energy_above_hull_meV_per_atom": 16, "magnetic_order": "none"}, "run_times": {"this_property": ["Our DFT code, r²SCAN single point with Bader charges (6 atoms, 768 k-points): 17 s on 4 vCPUs (AMD EPYC)."]}}